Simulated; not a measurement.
{"series": "Core-level shifts of P in germanium", "what_changes": "its site, its partner and the charge", "about": "These values are gathered from the members' own records, and the series may have further members that aren't given here. A pair of members is compared in the methods that have both. The methods disagree on it if two put it in opposite orders, each by more than any stated margin, and it's otherwise too close to tell if one is within that margin. Signs are counted likewise. A percentage is null where the mean size is within the margin. Agreement between methods doesn't show that they're right.", "quantities": [{"quantity": "its P 2p shift, against the line of P_Ge(+1) in the same crystal, in eV", "methods_and_checks": ["Each is a ΔSCF shift in VASP, with a whole core hole, on r²SCAN's structure in a cell of 216 sites, and is positive for a higher binding energy. A small v is a vacancy. This method missed its lab check: r²SCAN's shifts of hosts' atoms were a mean 56% off those measured for the same bonds at surfaces, at interfaces and in films, mostly too large at charged defects and too small at neutral ones, and its shifts of guests were 89% off. That of Si–H in silicon had the wrong sign, and no metal's line was checked. In our tests on a few gas molecules, the frozen core of this PAW file for P made P 2p shifts about 8% larger than all-electron ΔSCF's in PySCF. With one k-point, atoms that should be alike beside a deep defect in silicon can differ in their places and shifts, and the most shifted of them is the one given. This host's narrow gap probably gives it the same error."], "members": [{"member": "Al_Ge–P_Ge(0)", "note": "The P has 3 Ge at 2.40 to 2.41 Å and 1 Al at 2.41 Å. With the hole in the reference the lowest empty level lies only 0.19 eV in PBEsol above the highest filled one, at this k-point. So some charge may have fallen towards that hole, or another final state may lie close by, and this shift is less sure.", "r²SCAN": -0.52, "HSE06": -0.53, "PBEsol": -0.48}, {"member": "As_Ge–P_Ge(0)", "note": "The P has 3 Ge at 2.33 to 2.34 Å. With the hole in the reference the lowest empty level lies only 0.19 eV in PBEsol above the highest filled one, at this k-point. So some charge may have fallen towards that hole, or another final state may lie close by, and this shift is less sure.", "r²SCAN": -1.49, "HSE06": -1.51, "PBEsol": -1.3}, {"member": "B_Ge–P_Ge(0)", "note": "The P has 1 B at 2.06 Å and 3 Ge at 2.45 Å. With the hole the lowest empty level lies only 0.20 eV in PBEsol above the highest filled one, at this k-point. So some charge may have fallen towards that hole, or another final state may lie close by, and this shift is less sure. With the hole in the reference the lowest empty level lies only 0.19 eV in PBEsol above the highest filled one, at this k-point. So some charge may have fallen towards that hole, or another final state may lie close by, and this shift is less sure.", "r²SCAN": -0.15, "HSE06": -0.14, "PBEsol": -0.13}, {"member": "Bi_Ge–P_Ge(0)", "note": "The P has 3 Ge at 2.36 Å. With the hole in the reference the lowest empty level lies only 0.19 eV in PBEsol above the highest filled one, at this k-point. So some charge may have fallen towards that hole, or another final state may lie close by, and this shift is less sure.", "r²SCAN": -1.37, "HSE06": -1.38, "PBEsol": -1.18}, {"member": "C_Ge–P_Ge(-1)", "note": "The P has 3 Ge at 2.36 to 2.37 Å. With the hole in the reference the lowest empty level lies only 0.19 eV in PBEsol above the highest filled one, at this k-point. So some charge may have fallen towards that hole, or another final state may lie close by, and this shift is less sure.", "r²SCAN": -1.42, "HSE06": -1.44, "PBEsol": -1.28}, {"member": "Ga_Ge–P_Ge(0)", "note": "The P has 3 Ge at 2.40 Å and 1 Ga at 2.41 Å. With the hole in the reference the lowest empty level lies only 0.19 eV in PBEsol above the highest filled one, at this k-point. So some charge may have fallen towards that hole, or another final state may lie close by, and this shift is less sure.", "r²SCAN": -0.48, "HSE06": -0.49, "PBEsol": -0.43}, {"member": "In_Ge–P_Ge(0)", "note": "The P has 3 Ge at 2.39 Å and 1 In at 2.56 Å. With the hole in the reference the lowest empty level lies only 0.19 eV in PBEsol above the highest filled one, at this k-point. So some charge may have fallen towards that hole, or another final state may lie close by, and this shift is less sure.", "r²SCAN": -0.62, "HSE06": -0.62, "PBEsol": -0.55}, {"member": "N_Ge–P_Ge(0)", "note": "The P has 3 Ge at 2.36 Å. With the hole in the reference the lowest empty level lies only 0.19 eV in PBEsol above the highest filled one, at this k-point. So some charge may have fallen towards that hole, or another final state may lie close by, and this shift is less sure.", "r²SCAN": -1.22, "HSE06": -1.25, "PBEsol": -1.1}, {"member": "P_Ge–F_i(0)", "note": "The P has 4 Ge at 2.40 to 2.62 Å. With the hole in the reference the lowest empty level lies only 0.19 eV in PBEsol above the highest filled one, at this k-point. So some charge may have fallen towards that hole, or another final state may lie close by, and this shift is less sure.", "r²SCAN": -0.59, "HSE06": -0.6, "PBEsol": -0.54}, {"member": "P_Ge–H_i(0)", "note": "The P has 3 Ge at 2.38 Å. With the hole in the reference the lowest empty level lies only 0.19 eV in PBEsol above the highest filled one, at this k-point. So some charge may have fallen towards that hole, or another final state may lie close by, and this shift is less sure.", "r²SCAN": -1.03, "HSE06": -1.04, "PBEsol": -0.93}, {"member": "P_Ge–O_i(+1)", "note": "The P has 1 O at 1.57 Å and 3 Ge at 2.38 to 2.39 Å. With the hole in the reference the lowest empty level lies only 0.19 eV in PBEsol above the highest filled one, at this k-point. So some charge may have fallen towards that hole, or another final state may lie close by, and this shift is less sure.", "r²SCAN": 1.03, "HSE06": 1.05, "PBEsol": 0.92}, {"member": "P_Ge–P_Ge(0)", "note": "The P has 3 Ge at 2.33 to 2.35 Å and 1 P at 2.91 Å. With the hole the far atoms feel only part of the charge that they do of a hole in the perfect crystal (65% in PBEsol). So some charge may have fallen towards that hole, or another final state may lie close by, and this shift is less sure. With the hole in the reference the lowest empty level lies only 0.19 eV in PBEsol above the highest filled one, at this k-point. So some charge may have fallen towards that hole, or another final state may lie close by, and this shift is less sure.", "r²SCAN": -1.36, "HSE06": -1.41, "PBEsol": -1.15}, {"member": "P_Ge–S_Ge(+1)", "note": "The P has 3 Ge at 2.34 to 2.35 Å. With the hole in the reference the lowest empty level lies only 0.19 eV in PBEsol above the highest filled one, at this k-point. So some charge may have fallen towards that hole, or another final state may lie close by, and this shift is less sure.", "r²SCAN": -1.15, "HSE06": -1.18, "PBEsol": -1.02}, {"member": "P_Ge–Sb_Ge(0)", "note": "The P has 3 Ge at 2.34 to 2.35 Å. With the hole in the reference the lowest empty level lies only 0.19 eV in PBEsol above the highest filled one, at this k-point. So some charge may have fallen towards that hole, or another final state may lie close by, and this shift is less sure.", "r²SCAN": -1.44, "HSE06": -1.45, "PBEsol": -1.26}, {"member": "P_Ge–Si_Ge(+1)", "note": "The P has 1 Si at 2.35 Å and 3 Ge at 2.43 Å. With the hole the lowest empty level lies only 0.18 eV in PBEsol above the highest filled one, at this k-point. So some charge may have fallen towards that hole, or another final state may lie close by, and this shift is less sure. With the hole in the reference the lowest empty level lies only 0.19 eV in PBEsol above the highest filled one, at this k-point. So some charge may have fallen towards that hole, or another final state may lie close by, and this shift is less sure.", "r²SCAN": 0.05, "HSE06": 0.06, "PBEsol": 0.04}, {"member": "P_Ge–Sn_Ge(+1)", "note": "The P has 3 Ge at 2.41 Å and 1 Sn at 2.56 Å.", "r²SCAN": -0.15, "HSE06": -0.15}, {"member": "P_Ge–v_Ge(-1)", "note": "The P has 3 Ge at 2.38 Å. In the search for starts, another spin was too close to this closed shell to tell which is lower. With the hole in the reference the lowest empty level lies only 0.19 eV in PBEsol above the highest filled one, at this k-point. So some charge may have fallen towards that hole, or another final state may lie close by, and this shift is less sure.", "r²SCAN": -1.3, "HSE06": -1.3, "PBEsol": -1.17}, {"member": "P_Ge–v_Ge(-3)", "note": "The P has 3 Ge at 2.38 to 2.39 Å. With the hole the lowest empty level lies only 0.12 eV in PBEsol above the highest filled one, at this k-point. So some charge may have fallen towards that hole, or another final state may lie close by, and this shift is less sure. With the hole in the reference the lowest empty level lies only 0.19 eV in PBEsol above the highest filled one, at this k-point. So some charge may have fallen towards that hole, or another final state may lie close by, and this shift is less sure.", "r²SCAN": -1.58, "HSE06": -1.59, "PBEsol": -1.44}], "agreement": {"margin": 0.1, "all methods": {"on_each_member's_sign": {"agree": 17, "disagree": 0, "too_close_to_tell": 1}, "on_each_pair's_order": {"agree": 130, "disagree": 0, "too_close_to_tell": 23}}, "HSE06 against r²SCAN": {"on_each_member's_sign": {"agree": 17, "disagree": 0, "too_close_to_tell": 1}, "on_each_pair's_order": {"agree": 134, "disagree": 0, "too_close_to_tell": 19}, "mean_difference": -0.01, "mean_absolute_difference_as_percent_of_the_mean_size": 1.5, "mean_absolute_difference_in_changes_between_members_as_percent_of_their_mean_size": 2.4}, "PBEsol against r²SCAN": {"on_each_member's_sign": {"agree": 16, "disagree": 0, "too_close_to_tell": 1}, "on_each_pair's_order": {"agree": 115, "disagree": 0, "too_close_to_tell": 21}, "mean_difference": 0.0965, "mean_absolute_difference_as_percent_of_the_mean_size": 11.2, "mean_absolute_difference_in_changes_between_members_as_percent_of_their_mean_size": 12.6}}}]}